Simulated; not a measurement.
{"series": "Pairs of Hf on a site of Al with a defect on a site of La in rhombohedral LaAlO3, at the charge 0", "what_changes": "the partner", "about": "These values are gathered from the members' own records, and the series may have further members that aren't given here. A pair of members is compared in the methods that have both. The methods disagree on it if two put it in opposite orders, each by more than any stated margin, and it's otherwise too close to tell if one is within that margin. Signs are counted likewise. A percentage is null where the mean size is within the margin. Agreement between methods doesn't show that they're right.", "quantities": [{"quantity": "the relaxation volume, in Å³", "methods_and_checks": ["Plane-wave PAW DFT, from supercells' stresses, with each method on its own lattice. Against measurements, and as a share of their mean size, HSE06 missed the volumes of 12 dopants in Si, Ge, GaAs and diamond by 20% on average, the pressure shifts of 16 levels in Si, Ge, GaAs and InP by 19%, and the traceless dipoles of 6 defects in Si and diamond by 26%, with every clear sign right. Most of those levels' shifts are largely the band's own. No other host was checked, and so no oxide or nitride."], "members": [{"member": "Ca on a site of La", "note": "This volume probably depends on the supercell.", "HSE06": 13.0, "DD-r²SCAN": 12.9, "r²SCAN": 12.5, "HSEsol": 12.7}, {"member": "Sr on a site of La", "HSE06": 15.7, "DD-r²SCAN": 15.4, "r²SCAN": 15.2, "HSEsol": 15.5}], "agreement": {"margin": 0.7, "all methods": {"on_each_member's_sign": {"agree": 2, "disagree": 0}, "on_each_pair's_order": {"agree": 1, "disagree": 0}}, "DD-r²SCAN against HSE06": {"on_each_member's_sign": {"agree": 2, "disagree": 0}, "on_each_pair's_order": {"agree": 1, "disagree": 0}, "mean_difference": -0.2, "mean_absolute_difference_as_percent_of_the_mean_size": 1.4, "mean_absolute_difference_in_changes_between_members_as_percent_of_their_mean_size": 7.4}, "r²SCAN against HSE06": {"on_each_member's_sign": {"agree": 2, "disagree": 0}, "on_each_pair's_order": {"agree": 1, "disagree": 0}, "mean_difference": -0.5, "mean_absolute_difference_as_percent_of_the_mean_size": 3.5, "mean_absolute_difference_in_changes_between_members_as_percent_of_their_mean_size": 0.0}, "HSEsol against HSE06": {"on_each_member's_sign": {"agree": 2, "disagree": 0}, "on_each_pair's_order": {"agree": 1, "disagree": 0}, "mean_difference": -0.25, "mean_absolute_difference_as_percent_of_the_mean_size": 1.7, "mean_absolute_difference_in_changes_between_members_as_percent_of_their_mean_size": 3.7}}}]}